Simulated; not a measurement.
{"series": "Defects on a site of O in hexagonal La2O3, at the charge +1", "what_changes": "the guest", "about": "These values are gathered from the members' own records, and the series may have further members that aren't given here. A pair of members is compared in the methods that have both. The methods disagree on it if two put it in opposite orders, each by more than any stated margin, and it's otherwise too close to tell if one is within that margin. Signs are counted likewise. A percentage is null where the mean size is within the margin. Agreement between methods doesn't show that they're right.", "quantities": [{"quantity": "the relaxation volume with the Fermi level tied to the conduction band's edge, in Å³", "methods_and_checks": ["Plane-wave PAW DFT, from supercells' stresses, with each method on its own lattice. Against measurements, and as a share of their mean size, HSE06 missed the volumes of 12 dopants in Si, Ge, GaAs and diamond by 20% on average, the pressure shifts of 16 levels in Si, Ge, GaAs and InP by 19%, and the traceless dipoles of 6 defects in Si and diamond by 26%, with every clear sign right. Most of those levels' shifts are largely the band's own. No other host was checked, and so no oxide or nitride."], "members": [{"member": "F on a site of O", "HSE06": 3.7, "DD-r²SCAN": 2.8, "r²SCAN": 2.8}, {"member": "a vacancy of O", "HSE06": 5.4, "DD-r²SCAN": 4.9, "r²SCAN": 4.8}], "agreement": {"margin": 0.7, "all methods": {"on_each_member's_sign": {"agree": 2, "disagree": 0}, "on_each_pair's_order": {"agree": 1, "disagree": 0}}, "DD-r²SCAN against HSE06": {"on_each_member's_sign": {"agree": 2, "disagree": 0}, "on_each_pair's_order": {"agree": 1, "disagree": 0}, "mean_difference": -0.7, "mean_absolute_difference_as_percent_of_the_mean_size": 15.4, "mean_absolute_difference_in_changes_between_members_as_percent_of_their_mean_size": 23.5}, "r²SCAN against HSE06": {"on_each_member's_sign": {"agree": 2, "disagree": 0}, "on_each_pair's_order": {"agree": 1, "disagree": 0}, "mean_difference": -0.75, "mean_absolute_difference_as_percent_of_the_mean_size": 16.5, "mean_absolute_difference_in_changes_between_members_as_percent_of_their_mean_size": 17.6}}}]}